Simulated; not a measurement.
{"formula": "Ba3SrRhO6", "space_group": "R-3c", "property": "orbital make-up of the electronic states", "method": {"name": "r²SCAN, with Löwdin's projections of the states", "program": "our DFT code", "known_error": "In our tests on 61 crystals, our DFT code and VASP agreed within 0.05 eV on a centre and 1 point on a share nine times in ten, but another choice of orbitals often changes a share by 10 to 60% of itself, and typically moves a centre by 0.1 eV, or by 0.3 for an early metal's d and 0.7 for a metal's p."}, "notes": ["Our DFT code projects the states on free atoms' orbitals, made orthogonal by Löwdin's method, and our own script averages over energy, so counts and shares are approximate.", "A shell's centre is the mean energy of the middle 80% of its filled states, over all its element's atoms, and its marks are the means around their 10% and 90% points. Its count includes its share of the bonds, so a formally empty shell has one too.", "What a shell has below the lowest energy that is counted, as in the 2s bands of N, O and F, is left out, so its count can be short.", "Energies are from the valence-band top, and states are counted down to −12 eV, or −17 for Ba 5p. A shell may have gaps between its marks, so its centre is a mean and needn't be a level. Weight in a distant band can pull a mark far out, and the centre too.", "The shares of the highest filled and the lowest empty state are means over any states that are degenerate with them. Those within 0.3 eV can differ, since a flatter band nearby can outweigh that state.", "The rest of the states lies in shells that aren't named, such as most elements' outer s, or in no orbital, as between the atoms. Most metals' empty p shells aren't projected on, so their neighbours' counts and shares take in part of that weight.", "The empty d shells of Ba and Sr are projected on for the shares, and not for the counts.", "The d shells of Ba and Sr are wide enough to take in part of the neighbours' states, so their weight in the filled states can be too high.", "These states are calculated without spin–orbit coupling, which would split Ba 5p.", "The remaining notes are on the crystal's structure and ground state.", "r²SCAN can choose the wrong magnetic order, or give one to a crystal that really has none."], "caution": "The crystal's structure or ground state is in some doubt; see the notes after the results.", "values": {"filled_shells": {"Ba 5p": {"electrons_per_atom": 5.9, "centre_eV": -11.71, "lower_mark_eV": -12.1, "upper_mark_eV": -10.8}, "Rh 4d": {"electrons_per_atom": 7.0, "centre_eV": -3.24, "lower_mark_eV": -5.0, "upper_mark_eV": -0.3}, "O 2p": {"electrons_per_atom": 5.2, "centre_eV": -2.51, "lower_mark_eV": -4.5, "upper_mark_eV": -1.1}}, "shares_within_0.3_eV_of_the_valence_band_top_percent": {"Rh 4d": 48, "O 2p": 44, "Ba 5d": 4, "Sr 4d": 1, "the rest": 3}, "shares_within_0.3_eV_of_the_conduction_band_bottom_percent": {"Rh 4d": 56, "O 2p": 36, "Ba 5d": 4, "Sr 4d": 1, "the rest": 3}, "shares_of_the_highest_filled_state_percent": {"O 2p": 50, "Rh 4d": 44, "Ba 5d": 3, "the rest": 3}, "shares_of_the_lowest_empty_state_percent": {"Rh 4d": 61, "O 2p": 29, "Ba 5d": 5, "Sr 4d": 2, "the rest": 3}, "other_spins_edge_below_the_valence_band_top_eV": 0.16, "other_spins_edge_above_the_conduction_band_bottom_eV": 2.1, "top_and_bottom_have_opposite_spins": false}, "structure": {"cell": {"a": 10.25, "c": 12.113}, "sites": [["Ba", "18e", 0.3651, 0, 0.25], ["Sr", "6a", 0, 0, 0.25], ["Rh", "6b", 0, 0, 0], ["O", "36f", 0.02, 0.172, 0.4002]], "relaxed_in": "r²SCAN", "starting_structure": "a guess, made by putting other elements into another crystal's structure, and relaxing or resizing it with learned potentials"}, "ground_state": {"method": "r²SCAN", "program": "our DFT code", "energy_above_hull_meV_per_atom": 0, "magnetic_order": "ferromagnetic", "kind_of_order_is_decided_in_this_method": false}, "notes_on_the_results": {"notes": ["The highest energy at which Ba 5p holds most of the states is −11.28 eV, and the next band begins 6.00 eV above that.", "The remaining notes are on the crystal's structure and ground state.", "The magnetic order is undecided, since the lowest states are too close to rank with confidence.", "A distortion to a lower symmetry strains the crystal by up to 0.6% and shifts atoms by up to 0.04 Å, which is averaged out in the structure that is given.", "Without a U, the gap in r²SCAN of a compound with moments on an open d shell can be several times too narrow.", "The ground state leaves out spin–orbit coupling, which is strong on Rh, and can change or remove the moments, and with them the order and any gap."]}, "run_times": {"this_property": ["Our DFT code, r²SCAN single point with density of states, 2 runs (22 atoms, 5×5×5 k-mesh, 8×8×8 k-mesh for the density of states, spin-polarised): 1.8 to 2.2 min each on 16 vCPUs (AMD EPYC).", "Of these, the runs added for the analysis of the shells (methods run: r²SCAN) used 29 vCPU-minutes.", "Of these, the runs added for the analysis of the band edges (methods run: r²SCAN) used 35 vCPU-minutes.", "A calculation may also rest on runs that weren't added for it."]}}